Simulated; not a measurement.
{"material": "C2/c Nb₂O₅(100) on Pca2₁ HfO₂(210)", "family": "junctions of semiconductors and insulators", "design": {"substrate": "HfO2 Pca2_1", "film": "Nb2O5", "fit": 1}, "method": "One abrupt interface between two stoichiometric slabs in vacuum, at 0 K, with the film strained to the substrate. Indices are on the axes of each space group's standard setting. Each crystal was relaxed beforehand in r²SCAN+rVV10 in VASP. The learned potential PET-MAD ranked its faces and endings, and with D3 chose the arrangement, and but for magnetic metals and some other magnets set the film's thinning and inner displacements and each slab's far face, which DFT holds as they are. r²SCAN+rVV10 in our DFT code (PAW, 480 eV, dipole correction) relaxed up to 6 Å on each side of the interface, and the same atoms of each slab alone, for up to three pairs of endings. The values are those of the pair with the highest work of separation less the cost of its two cuts, which is the potential's less what the bare slabs gain in DFT. Band edges are those of the unstrained bulk crystals in HSE06, plus any spin–orbit shift from r²SCAN in VASP, lined up by the atoms' potentials in each slab's middle, and followed to the interface along any field there.", "check_against_measurements": {"summary": "The valence offsets were compared with published measurements on 103 pairs, whatever face was measured, and the conduction offsets on 40, many of them derived from measured gaps. They were 0.91 and 0.93 eV off (root mean square). Half of the valence offsets were within 0.38 eV, but 19 missed by over 1 eV, and the worst by 3.9 eV. Sorted afterwards, those with a face that is said to be made neutral by a partly filled plane, or with a warning of a field, did no better than predicting no change, and those with a gap of over 6 eV were about 1.2 eV off. The work and the dipole are unchecked. About a fifth of the library was added after this comparison: most of its magnets, ordered alloys and semimetals, every crystal of over 24 atoms, and those with Pr, Nd or a noble gas.", "properties": {"valence offset": {"bar": "missed, with a mean error in a change of 0.92 eV, against a bar of 0.35 and 1.76 for predicting no change", "least_change_taken_as_resolved": "0.95 eV"}, "conduction offset": {"bar": "missed, with a mean error in a change of 0.70 eV, against a bar of 0.35 and 1.42 for predicting no change", "least_change_taken_as_resolved": "0.95 eV"}}}, "known_limit": "Our DFT code often warns that a k-mesh, which is shifted off Γ, lacks the crystal's symmetry. For 107 bulk crystals with that warning, the HSE06 gaps were within 0.1 eV of VASP's. Its effect on the slabs is untested.", "warnings": ["Nothing tests whether the two crystals would react, or whether this interface could be grown. Other faces, endings or oxygen contents can give very different values."], "caution": "Some of these results are doubtful; see the notes after them.", "substrate": {"formula": "HfO2", "space_group": "Pca2_1", "lattice_lengths_A": [5.223, 5.015, 5.037], "face": "(210)", "cells_in_the_ending": 1, "outer_planes_before_relaxing": "HfO, HfO at 0.3 Å, O₃ at 0.7 Å, O₂ at 1.1 Å", "hse06_gap_eV": 6.04, "r2scan_rvv10_gap_without_spin_orbit_coupling_eV": 4.95, "spin_orbit_coupling_included": true, "bare_ionisation_energy_eV": 7.77, "bare_electron_affinity_eV": 1.72}, "film": {"formula": "Nb2O5", "space_group": "C2/c", "lattice_lengths_A": [12.77, 4.868, 5.545], "face": "(100)", "cells_in_the_ending": 1, "outer_planes_before_relaxing": "O₂, Nb₂ at 0.8 Å, O₂ at 1.2 Å, O₂ at 2.5 Å", "note": "The lattice lengths are the unstrained crystal's, and the bare levels the strained film's.", "hse06_gap_eV": 4.11, "r2scan_rvv10_gap_without_spin_orbit_coupling_eV": 3.09, "spin_orbit_coupling_included": true, "bare_ionisation_energy_eV": 8.64, "bare_electron_affinity_eV": 4.54}, "fit": "2 cells of Nb₂O₅(100) on 1 of HfO₂(210), with [010] along [001], in 57.0 Å² and 180 atoms; the film is strained by +3.5% and +2.0% in the plane and −1.9% along its normal", "values": {"valence_offset_eV": -0.22, "conduction_offset_eV": -2.16, "work_of_separation_J_per_m2": 1.97, "shortest_distance_across_A": 2.01, "interface_dipole_eV": 0.65, "alignment": "staggered (type II), with the lower conduction edge in Nb₂O₅ and the higher valence edge in HfO₂"}, "standard_errors": {}, "definitions": {"valence_offset_eV": "The film's valence edge less the substrate's.", "conduction_offset_eV": "The film's conduction edge less the substrate's.", "work_of_separation_J_per_m2": "The energy to part the interface into two relaxed slabs, with the film still strained.", "shortest_distance_across_A": "The shortest distance between an atom of the substrate and one of the film.", "interface_dipole_eV": "How far joining raises the film's levels against the substrate's, from where a common vacuum level puts them."}, "search": ["the learned potential PET-MAD, with D3's dispersion, relaxed 32 placings, and has a work of separation of 1.95 J/m² for this one", "HfO₂ ends, before relaxing and in one cell of its face, in HfO, HfO at 0.3 Å, O₃ at 0.7 Å, O₂ at 1.1 Å", "Nb₂O₅ ends, before relaxing and in one cell of its face, in O₂, Nb₂ at 0.8 Å, O₂ at 1.2 Å, O₂ at 2.5 Å"], "other_endings": [], "bonding": "shortest distance across 2.01 Å (Nb–O, the film's atom first); contacts within 1.17 times their covalent radii and 0.7 Å of both atoms' shortest: Nb–O 3.5 per nm² at 2.01–2.02 Å, O–Hf 5.3 per nm² at 2.01–2.75 Å", "structure": {"cell_A": [[5.037, 0.0, 0.0], [0.0, 11.308, 0.0], [0.0, 0.0, 50.4]], "symbols": "O Hf Hf O O O O O O Hf Hf O O Hf Hf O O O O O O Hf Hf O O Hf Hf O O O O O O Hf Hf O O Hf Hf O O O O O O Hf Hf O O Hf Hf O O O O O O Hf Hf O O Hf Hf O O O O O O Hf Hf O O Hf Hf O O O O O O Hf Hf O O Hf Hf O O O O O O Hf Hf O O O Nb Nb O O O O O O Nb Nb O O O O Nb Nb O O O O O O Nb Nb O O O O Nb Nb O O O O O O Nb Nb O O O O Nb Nb O O O O O O Nb Nb O O O O Nb Nb O O O O O O Nb Nb O O O O Nb Nb O O O O O O Nb Nb O O", "substrate_atoms": 96, "positions_from_the_learned_potential_A": [[0.89, 6.33, 6.9], [2.06, 5.0, 7.73], [0.14, 10.59, 7.57], [1.14, 0.82, 6.9], [1.35, 8.99, 7.69], [3.92, 8.88, 7.84], [0.92, 3.38, 7.87], [3.43, 3.36, 7.95], [3.42, 0.03, 8.26], [2.26, 1.74, 8.29], [0.12, 7.4, 8.41], [3.45, 6.15, 8.62], [0.9, 10.84, 9.38], [2.62, 9.5, 9.28], [4.83, 3.63, 9.57], [0.98, 5.5, 9.42], [1.15, 2.04, 9.99], [3.68, 1.97, 10.19], [1.32, 8.01, 10.12], [3.85, 7.97, 10.3], [3.19, 4.41, 10.61], [2.59, 6.34, 10.64], [4.98, 0.49, 10.96], [3.27, 10.61, 10.92], [0.64, 3.85, 11.63], [2.44, 2.75, 11.7], [0.01, 8.21, 11.98], [0.72, 10.09, 11.99], [1.26, 6.49, 12.3], [3.78, 6.42, 12.44], [1.26, 1.2, 12.49], [3.78, 1.12, 12.63], [3.21, 8.82, 12.91], [2.52, 10.73, 12.93], [0.0, 4.92, 13.23], [3.21, 3.81, 13.24], [0.69, 8.25, 14.0], [2.52, 7.14, 14.01], [0.0, 1.33, 14.31], [0.69, 3.24, 14.34], [1.26, 10.94, 14.62], [3.78, 10.86, 14.76], [1.26, 5.64, 14.8], [3.78, 5.57, 14.94], [3.21, 1.96, 15.22], [2.52, 3.87, 15.25], [0.0, 9.37, 15.55], [3.21, 8.26, 15.56], [0.69, 1.39, 16.32], [2.52, 0.28, 16.32], [0.0, 5.78, 16.63], [0.69, 7.69, 16.65], [1.26, 4.08, 16.93], [3.78, 4.0, 17.07], [1.26, 10.09, 17.12], [3.78, 10.02, 17.26], [3.21, 6.41, 17.54], [2.52, 8.32, 17.56], [0.0, 2.51, 17.87], [3.21, 1.4, 17.87], [0.69, 5.84, 18.63], [2.52, 4.73, 18.64], [0.0, 10.23, 18.94], [0.69, 0.83, 18.97], [1.26, 8.53, 19.25], [3.78, 8.45, 19.39], [1.26, 3.23, 19.43], [3.78, 3.16, 19.6], [3.23, 10.86, 19.86], [2.53, 1.45, 19.89], [5.01, 6.93, 20.19], [3.2, 5.8, 20.23], [0.73, 10.33, 20.96], [2.5, 9.19, 20.94], [0.04, 3.33, 21.26], [0.7, 5.24, 21.27], [1.31, 1.69, 21.57], [3.81, 1.61, 21.7], [1.23, 7.68, 21.72], [3.75, 7.62, 21.89], [3.43, 4.09, 22.46], [2.41, 5.98, 22.27], [0.01, 0.1, 22.58], [3.35, 10.15, 22.51], [0.82, 3.43, 23.28], [2.57, 2.24, 23.35], [4.9, 7.84, 23.59], [0.81, 9.65, 23.65], [1.02, 6.2, 23.86], [3.54, 6.25, 23.98], [1.3, 0.79, 24.01], [3.77, 0.74, 24.13], [3.49, 8.73, 24.86], [2.53, 10.48, 24.43], [4.68, 4.67, 24.3], [3.23, 3.32, 25.02], [0.09, 7.84, 43.5], [4.97, 10.66, 43.49], [1.17, 9.45, 42.79], [3.9, 0.97, 42.79], [2.51, 10.74, 42.87], [2.55, 7.92, 42.86], [4.42, 0.9, 40.98], [0.66, 9.38, 40.98], [2.81, 10.3, 39.63], [2.26, 7.47, 39.63], [3.8, 0.42, 39.23], [1.28, 8.9, 39.23], [4.72, 8.04, 38.48], [0.36, 10.86, 38.48], [2.88, 0.67, 37.39], [2.2, 9.14, 37.39], [3.78, 8.27, 36.62], [1.3, 11.1, 36.62], [4.8, 9.68, 36.24], [0.28, 1.2, 36.23], [1.98, 10.57, 34.91], [3.1, 7.74, 34.91], [0.28, 8.63, 33.58], [4.8, 0.15, 33.59], [1.3, 10.04, 33.19], [3.78, 1.56, 33.2], [2.2, 0.69, 32.43], [2.88, 9.17, 32.43], [0.35, 10.27, 31.33], [4.72, 1.81, 31.33], [1.28, 0.93, 30.63], [3.82, 9.4, 30.5], [2.25, 8.01, 30.19], [2.79, 10.84, 30.16], [4.34, 8.94, 28.75], [0.57, 0.39, 28.92], [2.59, 1.64, 27.31], [2.07, 10.39, 26.43], [3.93, 8.68, 26.83], [0.87, 0.4, 27.09], [4.53, 10.56, 26.6], [0.27, 7.61, 26.26], [0.09, 2.18, 43.5], [4.97, 5.01, 43.49], [1.17, 3.8, 42.79], [3.9, 6.63, 42.79], [2.51, 5.09, 42.87], [2.55, 2.26, 42.86], [4.42, 6.55, 40.98], [0.66, 3.72, 40.98], [2.81, 4.64, 39.63], [2.26, 1.82, 39.63], [3.8, 6.08, 39.23], [1.28, 3.25, 39.23], [4.72, 2.38, 38.48], [0.36, 5.21, 38.48], [2.88, 6.32, 37.39], [2.2, 3.49, 37.39], [3.78, 2.62, 36.62], [1.3, 5.44, 36.62], [4.8, 4.03, 36.24], [0.28, 6.86, 36.23], [1.98, 4.91, 34.91], [3.1, 2.09, 34.91], [0.28, 2.98, 33.58], [4.8, 5.81, 33.59], [1.3, 4.39, 33.19], [3.78, 7.22, 33.2], [2.2, 6.35, 32.43], [2.88, 3.52, 32.43], [0.35, 4.63, 31.33], [4.71, 7.46, 31.33], [1.28, 6.58, 30.64], [3.81, 3.76, 30.53], [2.26, 2.36, 30.18], [2.78, 5.19, 30.18], [4.39, 3.33, 28.79], [0.55, 6.12, 28.88], [2.63, 7.38, 27.2], [2.5, 4.63, 27.3], [3.66, 3.03, 26.98], [1.28, 5.99, 27.2], [0.02, 4.86, 26.26], [0.16, 2.02, 26.42]], "relaxed_positions_A": [[0.89, 6.33, 6.9], [2.06, 5.0, 7.73], [0.14, 10.59, 7.57], [1.14, 0.82, 6.9], [1.35, 8.99, 7.69], [3.92, 8.88, 7.84], [0.92, 3.38, 7.87], [3.43, 3.36, 7.95], [3.42, 0.03, 8.26], [2.26, 1.74, 8.29], [0.12, 7.4, 8.41], [3.45, 6.15, 8.62], [0.9, 10.84, 9.38], [2.62, 9.5, 9.28], [4.83, 3.63, 9.57], [0.98, 5.5, 9.42], [1.15, 2.04, 9.99], [3.68, 1.97, 10.19], [1.32, 8.01, 10.12], [3.85, 7.97, 10.3], [3.19, 4.41, 10.61], [2.59, 6.34, 10.64], [4.98, 0.49, 10.96], [3.27, 10.61, 10.92], [0.64, 3.85, 11.63], [2.44, 2.75, 11.7], [0.01, 8.21, 11.98], [0.72, 10.09, 11.99], [1.26, 6.49, 12.3], [3.78, 6.42, 12.44], [1.26, 1.2, 12.49], [3.78, 1.12, 12.63], [3.21, 8.82, 12.91], [2.52, 10.73, 12.93], [0.0, 4.92, 13.23], [3.21, 3.81, 13.24], [0.69, 8.25, 14.0], [2.52, 7.14, 14.01], [0.0, 1.33, 14.31], [0.69, 3.24, 14.34], [1.26, 10.94, 14.62], [3.78, 10.86, 14.76], [1.26, 5.64, 14.8], [3.78, 5.57, 14.94], [3.21, 1.96, 15.22], [2.52, 3.87, 15.25], [0.0, 9.37, 15.55], [3.21, 8.26, 15.56], [0.69, 1.39, 16.32], [2.52, 0.28, 16.32], [0.0, 5.78, 16.63], [0.69, 7.69, 16.65], [1.26, 4.08, 16.93], [3.78, 4.0, 17.07], [1.26, 10.09, 17.12], [3.78, 10.02, 17.26], [3.21, 6.41, 17.54], [2.52, 8.32, 17.56], [0.0, 2.51, 17.87], [3.21, 1.4, 17.87], [0.69, 5.84, 18.63], [2.52, 4.73, 18.64], [0.0, 10.23, 18.94], [0.69, 0.83, 18.97], [1.26, 8.53, 19.25], [3.78, 8.45, 19.39], [1.26, 3.23, 19.43], [3.77, 3.16, 19.6], [3.22, 10.86, 19.86], [2.53, 1.44, 19.88], [5.01, 6.93, 20.18], [3.19, 5.81, 20.23], [0.73, 10.32, 20.96], [2.5, 9.18, 20.94], [0.04, 3.32, 21.25], [0.69, 5.24, 21.28], [1.31, 1.68, 21.57], [3.81, 1.61, 21.7], [1.22, 7.68, 21.72], [3.75, 7.61, 21.88], [3.43, 4.09, 22.46], [2.41, 5.97, 22.27], [0.01, 0.11, 22.57], [3.35, 10.14, 22.51], [0.83, 3.43, 23.27], [2.57, 2.24, 23.34], [4.89, 7.84, 23.57], [0.81, 9.64, 23.65], [1.02, 6.21, 23.86], [3.53, 6.25, 23.97], [1.3, 0.79, 24.02], [3.78, 0.74, 24.13], [3.5, 8.73, 24.86], [2.53, 10.48, 24.42], [4.68, 4.67, 24.29], [3.24, 3.31, 25.02], [0.08, 7.84, 43.5], [4.97, 10.67, 43.49], [1.17, 9.46, 42.79], [3.89, 0.98, 42.79], [2.51, 10.75, 42.87], [2.54, 7.92, 42.86], [4.41, 0.91, 40.98], [0.66, 9.39, 40.98], [2.81, 10.31, 39.63], [2.26, 7.48, 39.63], [3.8, 0.43, 39.23], [1.27, 8.91, 39.23], [4.72, 8.05, 38.48], [0.35, 10.87, 38.48], [2.87, 0.67, 37.39], [2.2, 9.15, 37.39], [3.77, 8.28, 36.62], [1.3, 11.11, 36.62], [4.8, 9.69, 36.24], [0.28, 1.21, 36.23], [1.97, 10.58, 34.91], [3.1, 7.75, 34.91], [0.28, 8.64, 33.58], [4.8, 0.16, 33.59], [1.3, 10.05, 33.19], [3.77, 1.57, 33.2], [2.2, 0.7, 32.43], [2.87, 9.18, 32.43], [0.35, 10.28, 31.33], [4.71, 1.82, 31.33], [1.28, 0.93, 30.62], [3.82, 9.41, 30.5], [2.24, 8.02, 30.19], [2.8, 10.85, 30.17], [4.33, 8.95, 28.75], [0.57, 0.39, 28.91], [2.6, 1.64, 27.32], [2.12, 10.39, 26.43], [3.92, 8.67, 26.82], [0.89, 0.4, 27.08], [4.58, 10.53, 26.59], [0.26, 7.59, 26.28], [0.08, 2.19, 43.5], [4.97, 5.02, 43.49], [1.17, 3.81, 42.79], [3.89, 6.64, 42.79], [2.51, 5.1, 42.87], [2.54, 2.27, 42.86], [4.41, 6.56, 40.98], [0.66, 3.73, 40.98], [2.81, 4.65, 39.63], [2.26, 1.83, 39.63], [3.8, 6.09, 39.23], [1.27, 3.26, 39.23], [4.72, 2.39, 38.48], [0.35, 5.22, 38.48], [2.87, 6.33, 37.39], [2.2, 3.5, 37.39], [3.77, 2.63, 36.62], [1.3, 5.45, 36.62], [4.8, 4.04, 36.24], [0.28, 6.86, 36.23], [1.97, 4.92, 34.91], [3.1, 2.1, 34.91], [0.28, 2.99, 33.58], [4.8, 5.82, 33.59], [1.3, 4.4, 33.19], [3.77, 7.23, 33.2], [2.2, 6.36, 32.43], [2.87, 3.53, 32.43], [0.35, 4.64, 31.33], [4.71, 7.47, 31.33], [1.27, 6.58, 30.63], [3.82, 3.76, 30.52], [2.26, 2.36, 30.18], [2.78, 5.2, 30.17], [4.4, 3.34, 28.8], [0.53, 6.11, 28.88], [2.61, 7.38, 27.21], [2.5, 4.62, 27.31], [3.67, 3.03, 26.97], [1.27, 5.97, 27.2], [0.02, 4.84, 26.26], [0.18, 2.02, 26.42]], "largest_force_eV_per_A": 0.063}, "notes_on_the_results": {"warnings": ["The joined cell has rearranged, moving an atom of O in Nb₂O₅ by 1.3 Å, and another search could end elsewhere."]}, "run_times": ["structure search with the learned potential PET-MAD and D3 (180 atoms): 601 s on 16 vCPUs (AMD EPYC).", "r²SCAN+rVV10 potentials and edges of a bulk crystal in our DFT code, 2 runs (12 to 14 atoms): 8 to 10 s each on 16 vCPUs (Intel Xeon).", "HSE06 band edges of a bulk crystal in our DFT code, 2 runs (12 to 14 atoms): 11 to 19 s each on 16 vCPUs (AMD EPYC, Intel Xeon).", "r²SCAN+rVV10 relaxation of a slab in our DFT code, 3 runs (84 to 180 atoms): 73 to 414 s each on 16 vCPUs (AMD EPYC).", "r²SCAN+rVV10 single point of a slab in our DFT code, 3 runs (84 to 180 atoms): 23 to 157 s each on 16 vCPUs (AMD EPYC, Intel Xeon)."]}